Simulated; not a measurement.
{"film": "amorphous InGaZnO₄ (cooled at 270 K/ps)", "defect": "one Cl in place of an O", "series": "Cl atoms in place of O in amorphous InGaZnO₄ (cooled at 270 K/ps), from site to site", "method": "Plane-wave PAW DFT in our DFT code, at the one k-point (¼, ¼, ¼) and at the film's own fixed lattice. r²SCAN found the structures, with the middle of a smooth cutoff at 330 eV in the searches and then at 540 eV. HSE06, DD-PBE0 and HISS are single points at those structures, at 510 eV. DD-PBE0 has 1/ε∞ = 0.279 of exact exchange, by the film's calculated ε∞, and HISS is a double range-separated hybrid. An even number of electrons was relaxed without spin, and then tested for a lower magnetic state in r²SCAN, but not in the hybrids. \"HSE06, relaxed\" is no single point, but has each structure converged again in HSE06. At each charge DFT relaxed starting structures about the site. Where a first round of those gave a form of the wanted sort, with an even number of electrons, a learned potential proposed more. The lowest form of that sort was taken, which needn't be the lowest in the cell. Where hops were searched, it then settled, step by step, into any lower minimum that it reaches with its charge kept, either over less than 0.2 eV or, if that minimum is no hop away, by a way no higher than its lowest hop. The film wasn't annealed about it. At +1 it's the ion Cl⁻ at the chosen O's site, or within 2.5 Å of it. At −1, r²SCAN searched for a form that traps two further electrons on metals, of which one lies within 4.2 Å of that site or of the ion. Where there is none, or the level (+1/−1) lies over the conduction edge, it's a shallow donor as far as this search shows, and any such trap is at most metastable. Its starts had the ion at or beside its site, so that form and level are for an ion that has had no time to diffuse away. Parting into a neutral vacancy and a distant ion is often lower, and is estimated apart, where both were calculated. That adds the vacancy's formation energy to that of the added ion that is its cell's lowest in r²SCAN, with no interaction or barrier. Charge 0 wasn't searched, since all three traps of one electron that we tested gave it to the band in a larger cell. A hop moves the defect by over 1.5 Å, or changes which anions are bonded to each other. It keeps its charge all the way, and in r²SCAN has a barrier back of at least 0.15 eV. Ways on which the charge leaves for a band weren't aimed at, and don't count. A move of under 2.5 Å counts only if the ion both loses a metal and gains one. Changing places with an O was hardly searched. A hop may only cross the void that it's in, and leaving that can take several times as much, so the lowest doesn't show how mobile it is. Its hops were aimed at places between the film's atoms. Most leave its own site vacant, though an O may move in. Those by way of a second vacancy, which may be far lower, weren't searched. A hop's barrier is r²SCAN's highest saddle over the start, with no zero-point energy or correction for images. Where it has several, those within 0.1 eV of that one were tested too, and some lower ones, as where its prefactor is large. Its rate adds the waiting time over any of them that lengthens the wait by a quarter or more in some method. An untested one may still be the slowest. A rate is along that one way, and counts no time in any minimum but the start. A hop's end may fall further. A single hop may be undone, so these aren't the activation energies of diffusion. Climbing-image nudged elastic bands (NEBs) ran towards the likeliest neighbouring minima. A saddle was sought at each hump, and any that converged was relaxed down both sides, until saddles, or NEBs with no hump, joined the two ends, or a few rounds had run. The lowest hops found are given, with each sort of end in turn. Rates are from harmonic transition-state theory with quantum modes and no thermal expansion, times Skodje and Truhlar's tunnelling factor for a parabolic barrier. A prefactor is one saddle's rate divided by exp(−barrier/kT), so it includes the zero-point energy, which the barrier leaves out. Every method's rate has r²SCAN's prefactor, in which any other mode within 15 cm⁻¹ of zero counts as 15. The modes are the whole cell's, at the lower cutoff. Structures and charges are r²SCAN's. A way that was still unjoined after a few rounds of NEBs was dropped, unless those put it under every joined hop, in which case more were run. In, Ga and Zn count as bonded to O, F or N within 2.65, 2.35 and 2.5 Å, and to Cl within 0.35 more. Two anions are bonded within 2.1 Å, or 2.3 with Cl. A metal's count of O leaves out an added O₂. Its bond to O is broken or made if it passes that length by 0.15 Å on both sides.", "film's_making": "The film is modelled by 8 cubic, periodic and stoichiometric cells of 168 atoms, with no surface and no hydrogen of their own. A learned potential cooled each from a melt, at 270 K/ps from 1,900 to 700 K, at no pressure. r²SCAN relaxed the cells to zero pressure, though a cube keeps a shear stress of about 1 GPa, and aged them: it put a vacancy (neutral, and +2) or a proton at each O, or a hydride beside each metal atom, relaxed, undid that and relaxed again, and kept any form that was over 0.04 eV lower with no O–O or metal–metal bond. A wider search can still find lower ones. A sputtered or ALD film isn't made so, and its structure may differ.", "known_errors": "At 14 sites of seven such defects in two compositions, r²SCAN's search was repeated with about twice the starts and paths. Two, of F and Cl in an O's place, found lower starts and hadn't ended. Of the others' 14 lowest barriers, eight stayed within 0.05 eV, and six fell, by 3 to 23%, so a lower hop is often missed. Converged again in cells four times as large, in r²SCAN at the lower cutoff, 13 barriers moved by 0.06 eV (root mean square; 4% of their mean), and one of them by about 20%. Another, which moves 26 atoms, didn't converge there. At the same structures, 94 r²SCAN barriers, none of them O₂'s, differed in VASP by 0.05 eV (root mean square; 4% of their mean), and the oxide ion's by 9%. Against the RPA at the same structures, 131 barriers of F, Cl, N₂ and the oxide ion differed by 8% in r²SCAN, 4% in HSE06, 5% in DD-PBE0 and 14% in HISS (root mean squares, over their mean of 1.3 eV). These defects' prefactors weren't tested, and nor was the harmonic approximation.", "lab_check": "We know of no measured barrier or rate that is surely this defect's, so these values are unchecked.", "cell": {"atoms": "In24 Ga24 Zn24 O96", "side_Å": 12.87, "film's_density_g/cm³": 5.75}, "site": "cell 4, site 79 (InGaZn2), an O that was chosen at random, apart from its cell's others", "charges": [{"charge": "+1", "start": {"it_is": "a chloride ion", "its_anions": [{"atom": "Cl", "its_metals_(and_how_many_O_each_has)": "Zn at 2.41 Å (3 O), In at 2.50 Å (5 O), Zn at 2.60 Å (3 O)", "Bader_charge_e": -0.61}]}, "search": "36 relaxations at neighbouring places, 32 NEBs and 31 saddles, some of which may be the same", "hops": [{"hop": "Cl moves to another place", "its_move_Å": 2.55, "its_metals": {"kept": "Zn", "lost": "InZn", "gained": "GaZn"}, "from_its_site_at_the_start_and_the_end_Å": [0.3, 2.5], "an_O_ends_within_1_Å_of_where_it_was": false, "saddles_on_the_way": 3, "film's_change": {"furthest_move": "Cl by 2.55 Å", "move_over_0.5_Å": "1 Cl, 15 O, 4 Ga, 5 Zn and 2 In", "bonds_broken": "4 In–O, 5 Ga–O and 6 Zn–O", "bonds_made": "3 In–O, 5 Ga–O and 6 Zn–O"}, "saddle": {"its_unstable_mode_moves_most": "O", "its_anions": [{"atom": "Cl", "its_metals_(and_how_many_O_each_has)": "Ga at 2.37 Å (3 O), Zn at 2.49 Å (4 O), Zn at 2.72 Å (4 O), In at 2.96 Å (5 O)", "Bader_charge_e": -0.66}], "moving_O's_metals": "Zn at 2.08 Å (4 O), In at 2.13 Å (6 O), In at 2.14 Å (5 O)", "atoms_within_3.5_Å_of_the_moving_O_xyz": "O 0.00 0.00 0.00; Zn -1.98 -0.49 -0.40; In 1.67 -1.26 -0.37; In -0.33 2.09 -0.27; Ga -0.20 -0.50 2.30; O 0.96 -1.79 1.63; O -2.09 1.30 -1.29; Cl -2.09 0.80 1.73; O 2.79 0.36 0.74; O 0.75 -2.85 -1.62; O -2.68 -2.17 0.24; O 1.58 3.09 0.31", "imaginary_wavenumber_cm⁻¹": 96}, "end": {"it_is": "a chloride ion", "its_anions": [{"atom": "Cl", "its_metals_(and_how_many_O_each_has)": "Ga at 2.32 Å (4 O), Zn at 2.39 Å (3 O), Zn at 2.58 Å (5 O)", "Bader_charge_e": -0.66}]}, "end_over_the_start_eV": {"r²SCAN": 1.53, "HSE06": 1.59, "DD-PBE0": 1.67, "HISS": 1.84, "HSE06, relaxed": 1.57}, "barrier_eV": {"r²SCAN": 2.15, "HSE06": 2.08, "DD-PBE0": 2.1, "HISS": 2.09, "HSE06, relaxed": 2.07}, "barrier's_range_across_methods": {"eV": 0.08, "percent_of_their_mean": 4}, "zero-point_change_eV": 0.01, "rates": {"100 °C": {"prefactor_THz": 45.0, "log10_of_the_rate_per_second": {"r²SCAN": -15.3, "HSE06": -14.4, "DD-PBE0": -14.7, "HISS": -14.6, "HSE06, relaxed": -14.3}, "range_in_decades": 1.0}, "250 °C": {"prefactor_THz": 55.0, "log10_of_the_rate_per_second": {"r²SCAN": -6.9, "HSE06": -6.3, "DD-PBE0": -6.5, "HISS": -6.4, "HSE06, relaxed": -6.2}, "range_in_decades": 0.7}, "400 °C": {"prefactor_THz": 59.0, "log10_of_the_rate_per_second": {"r²SCAN": -2.3, "HSE06": -1.8, "DD-PBE0": -1.9, "HISS": -1.9, "HSE06, relaxed": -1.7}, "range_in_decades": 0.6}}, "notes": ["Much of the cell rearranges on the way, so its barrier and prefactor may depend strongly on the cell's size."]}], "barriers_of_the_other_hops_that_were_found,_in_r²SCAN_at_the_lower_cutoff_eV": [2.85, 2.88], "notes": ["While its hops were searched, it settled 0.44 eV under the first search's lowest form, in r²SCAN, and they start from there.", "r²SCAN's search also met a minimum 1.16 eV under the start, with the defect 3.5 Å away and 15 of the atoms moved by over 0.5 Å. That may be a gain of the film's own."]}], "note_on_the_runs": "A run of rough relaxations has up to four, with the time of all and the steps of the longest.", "run_times": ["rough r²SCAN relaxations of a search, in our DFT code, 10 runs (168 atoms): 438 to 2,041 s each on 4 vCPUs (AMD EPYC, Intel Xeon).", "rough r²SCAN bands, with their saddles and descents, in our DFT code, 32 runs (168 atoms): 380 to 5,165 s each on 4 vCPUs (AMD EPYC, Intel Xeon).", "r²SCAN saddle search and single point, in our DFT code (168 atoms): 434 s on 8 vCPUs (Intel Xeon).", "single points in HSE06, DD-PBE0, HISS, with the search for lower states, in our DFT code, 2 runs (168 atoms): 41 to 67 s each on one H100.", "HSE06 saddle search and single point, in our DFT code (168 atoms): 34 s on one H100.", "r²SCAN relaxation and single point, in our DFT code (168 atoms): 349 s on 8 vCPUs (Intel Xeon).", "HSE06 relaxation and single point, in our DFT code (168 atoms): 25 s on one H100.", "the whole cell's rough r²SCAN force constants, by finite differences, in our DFT code, 2 runs (168 atoms): 195 to 239 s each on one H100."]}